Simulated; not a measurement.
{"material": "P-3m1 Ni₂In₃(10-10) on R-3m CdCN₂(01-12)", "family": "metals on semiconductors and insulators", "design": {"substrate": "CdCN2", "film": "Ni2In3", "fit": 1}, "method": "One abrupt interface between two stoichiometric slabs in vacuum, at 0 K, with the film strained to the substrate. Indices are on the axes of each space group's standard setting. Each crystal was relaxed beforehand in r²SCAN+rVV10 in VASP. The learned potential PET-MAD ranked its faces and endings, and with D3 chose the arrangement, and but for magnetic metals and some other magnets set the film's thinning and inner displacements and each slab's far face, which DFT holds as they are. r²SCAN+rVV10 in our DFT code (PAW, 480 eV, dipole correction) relaxed up to 6 Å on each side of the interface, and the same atoms of each slab alone, for up to three pairs of endings. The values are those of the pair with the highest work of separation less the cost of its two cuts, which is the potential's less what the bare slabs gain in DFT. Band edges are those of the unstrained bulk crystals in HSE06, plus any spin–orbit shift from r²SCAN in VASP, lined up by the atoms' potentials in each slab's middle, and followed to the interface along any field there.", "check_against_measurements": {"summary": "The barriers were compared with published measurements on 249 pairs, whatever face was measured and with a pair's two barriers related by its measured gap, and were 0.45 eV off for electrons and 0.53 for holes (root mean square), with the largest misses on wide gaps. Their differences between two substrates under one metal beat predicting none, though for electrons only narrowly without the gaps of over 5 eV, but those between two metals on one substrate didn't: they were 0.44 eV off against 0.38, though 70% of those measured at 0.2 eV or more had the right sign. The works were compared with those of 62 pairs, mostly from liquid drops on ceramics or glass and then raised by 28% (the median by which the solid metals' calculated surface energies exceed their liquids' measured surface tensions), and were 0.76 J/m² too high on average, most of all on nitrides, SiC and diamond, and their differences were worse than predicting none (1.04 against 0.54 J/m²). The dipole is unchecked. Where two metals' barriers were calculated to differ by 0.65 eV or more, the measured difference was typically a third of that, so a ranking of metals is the calculation's, and may not hold in real contacts. The 25 electron barriers that were calculated at 0.6 eV or less, with 1.5 eV or more for holes, were 0.5 eV too low on average. About a fifth of the library was added after this comparison: most of its magnets, ordered alloys and semimetals, every crystal of over 24 atoms, and those with Pr, Nd or a noble gas. Eleven electron barriers with those metals, seven of them Cr's, were then 0.77 eV off, or 0.43 without Cr on BN, which was 2.2 eV too low. Three more were stopped unfinished.", "properties": {"electron barrier": {"bar": "missed, with an error in a change of substrate of 0.63 eV, against a bar of 0.40 and 1.31 for predicting no change", "least_change_taken_as_resolved": "0.65 eV"}, "hole barrier": {"bar": "missed, with an error in a change of substrate of 0.80 eV, against a bar of 0.40 and 1.71 for predicting no change", "least_change_taken_as_resolved": "0.8 eV"}}, "failed": {"a barrier's change between two metals on one substrate": "an error of 0.44 eV, against a bar of 0.40 and 0.38 for predicting no change", "work of separation": "an error in a change of 1.04 J/m², against a bar of 0.45 and 0.54 for predicting no change"}}, "known_limit": "Against measurements of liquid metals on crystals with a gap, this method's works of separation did worse than predicting no change. They are those of ideal, clean faces, and can be many times the measured ones, above all on diamond, SiC and nitrides. Our DFT code often warns that a k-mesh, which is shifted off Γ, lacks the crystal's symmetry. For 107 bulk crystals with that warning, the HSE06 gaps were within 0.1 eV of VASP's. Its effect on the slabs is untested.", "warnings": ["Nothing tests how far the two crystals would react in time, or whether this interface could be grown. Other faces, endings or oxygen contents can give very different values."], "substrate": {"formula": "CdCN2", "space_group": "R-3m", "lattice_lengths_A": [3.533, 3.533, 14.586], "face": "(01-12)", "cells_in_the_ending": 1, "outer_planes_before_relaxing": "N, CdC at 0.5 Å, N at 1.0 Å, N at 2.8 Å", "on_the_relaxed_bare_face": "each element's outermost atom lies at a depth of 0.0 Å for N, 0.3 Å for C and 0.4 Å for Cd", "hse06_gap_eV": 3.6, "r2scan_rvv10_gap_without_spin_orbit_coupling_eV": 2.73, "spin_orbit_coupling_included": true, "bare_ionisation_energy_eV": 5.7, "bare_electron_affinity_eV": 2.11}, "film": {"formula": "Ni2In3", "space_group": "P-3m1", "lattice_lengths_A": [4.377, 4.377, 5.264], "face": "(10-10)", "cells_in_the_ending": 1, "outer_planes_before_relaxing": "NiIn, NiIn at 1.3 Å, In at 2.5 Å", "on_the_relaxed_bare_face": "each element's outermost atom lies at a depth of 0.0 Å for In and 0.2 Å for Ni", "note": "The lattice lengths are the unstrained crystal's, and the bare levels the strained film's.", "bare_work_function_eV": 4.29}, "fit": "4 cells of Ni₂In₃(10-10) on 5 of CdCN₂(01-12), with [0001] along [01-1-1], in 93.1 Å² and 220 atoms; the film is strained by +0.9% and +0.2% in the plane and −0.3% along its normal", "values": {"electron_barrier_eV": 2.13, "hole_barrier_eV": 1.47, "work_of_separation_J_per_m2": 1.01, "shortest_distance_across_A": 1.99, "interface_dipole_eV": 0.06}, "standard_errors": {}, "definitions": {"electron_barrier_eV": "The substrate's conduction edge less the Fermi level.", "hole_barrier_eV": "The Fermi level less the substrate's valence edge.", "work_of_separation_J_per_m2": "The energy to part the interface into two relaxed slabs, with the film still strained.", "shortest_distance_across_A": "The shortest distance between an atom of the substrate and one of the film.", "interface_dipole_eV": "How far joining raises the film's levels against the substrate's, from where a common vacuum level puts them."}, "search": ["the learned potential PET-MAD, with D3's dispersion, relaxed 32 placings of 2 pairs of endings, and has a work of separation of 0.94 J/m² for this one", "CdCN₂ ends, before relaxing and in one cell of its face, in N, CdC at 0.5 Å, N at 1.0 Å, N at 2.8 Å", "Ni₂In₃ ends, before relaxing and in one cell of its face, in NiIn, NiIn at 1.3 Å, In at 2.5 Å"], "other_endings": ["in the same DFT with Ni₂In₃ ending in In, NiIn at 1.3 Å, NiIn at 2.5 Å, which ranks 0.42 J/m² behind: electron barrier 1.98 eV, hole barrier 1.61 eV, dipole +0.11 eV and work of separation 0.59 J/m², with a bare work function of 4.20 eV for Ni₂In₃ and In–N nearest across (its joined cell's furthest atom, of In, moved 0.41 Å)"], "bonding": "shortest distance across 1.99 Å (Ni–N, the film's atom first); contacts within 1.17 times their covalent radii and 0.7 Å of both atoms' shortest: Ni–N 4.3 per nm² at 1.99–2.02 Å, Ni–Cd 1.1 per nm² at 3.00 Å, In–Cd 6.4 per nm² at 3.02–3.34 Å", "structure": {"cell_A": [[0.0, 5.273, 0.0], [-17.664, 0.0, 0.0], [0.0, 0.0, 48.0]], "symbols": "N Cd C N N Cd C N N Cd C N N Cd C N N Cd C N N Cd C N N Cd C N N Cd C N N Cd C N N Cd C N N Cd C N N Cd C N N Cd C N N Cd C N N Cd C N N Cd C N N Cd C N N Cd C N N Cd C N N Cd C N N Cd C N N Cd C N N Cd C N N Cd C N N Cd C N N Cd C N N Cd C N N Cd C N N Cd C N N Cd C N N Cd C N N Cd C N N Cd C N N Cd C N N Cd C N In Ni In Ni In In Ni In Ni In In Ni In Ni In In Ni In Ni In In Ni In Ni In In Ni In Ni In In Ni In Ni In In Ni In Ni In In Ni In Ni In In Ni In Ni In In Ni In Ni In In Ni In Ni In In Ni In Ni In In Ni In Ni In In Ni In Ni In In Ni In Ni In", "substrate_atoms": 140, "positions_from_the_learned_potential_A": [[-12.36, 1.88, 7.36], [-14.13, 3.27, 7.75], [-12.36, 0.7, 7.67], [-12.36, 4.78, 8.0], [-10.6, 3.13, 10.11], [-12.37, 4.62, 10.44], [-14.13, 1.98, 10.51], [-14.13, 0.82, 10.92], [-12.36, 4.31, 12.8], [-14.13, 0.54, 13.28], [-12.36, 3.17, 13.28], [-12.36, 2.04, 13.76], [-10.6, 0.22, 15.63], [-12.36, 1.72, 16.1], [-14.13, 4.36, 16.1], [-14.13, 3.22, 16.58], [-12.36, 1.4, 18.45], [-14.13, 2.91, 18.92], [-12.36, 0.27, 18.92], [-12.36, 4.41, 19.4], [-10.62, 2.59, 21.32], [-12.36, 4.16, 21.72], [-14.13, 1.49, 21.78], [-14.13, 0.35, 22.25], [-12.39, 3.77, 24.11], [-14.13, 0.02, 24.59], [-12.39, 2.62, 24.5], [-12.37, 1.47, 24.96], [-8.83, 1.88, 7.36], [-10.6, 3.27, 7.75], [-8.83, 0.7, 7.67], [-8.83, 4.78, 8.0], [-7.07, 3.13, 10.11], [-8.83, 4.62, 10.44], [-10.6, 1.98, 10.51], [-10.6, 0.82, 10.92], [-8.83, 4.31, 12.8], [-10.6, 0.54, 13.28], [-8.83, 3.17, 13.28], [-8.83, 2.04, 13.76], [-7.07, 0.22, 15.63], [-8.83, 1.72, 16.1], [-10.6, 4.36, 16.1], [-10.6, 3.22, 16.58], [-8.83, 1.4, 18.45], [-10.6, 2.91, 18.92], [-8.83, 0.27, 18.92], [-8.83, 4.41, 19.4], [-7.09, 2.62, 21.27], [-8.87, 4.11, 21.7], [-10.6, 1.48, 21.83], [-10.59, 0.36, 22.34], [-8.86, 3.75, 24.1], [-10.49, 0.04, 24.7], [-8.77, 2.63, 24.57], [-8.68, 1.51, 25.08], [-5.3, 1.88, 7.36], [-7.06, 3.27, 7.75], [-5.3, 0.7, 7.67], [-5.3, 4.78, 8.0], [-3.53, 3.13, 10.11], [-5.3, 4.62, 10.44], [-7.07, 1.98, 10.51], [-7.06, 0.82, 10.92], [-5.3, 4.31, 12.8], [-7.07, 0.54, 13.28], [-5.3, 3.17, 13.28], [-5.3, 2.04, 13.76], [-3.53, 0.22, 15.63], [-5.3, 1.72, 16.1], [-7.07, 4.36, 16.1], [-7.07, 3.22, 16.58], [-5.3, 1.4, 18.45], [-7.07, 2.91, 18.92], [-5.3, 0.27, 18.92], [-5.3, 4.41, 19.4], [-3.51, 2.62, 21.28], [-5.3, 4.12, 21.66], [-7.1, 1.47, 21.7], [-7.12, 0.32, 22.13], [-5.3, 3.87, 23.99], [-7.0, 0.03, 24.41], [-5.3, 2.67, 24.31], [-5.3, 1.51, 24.64], [-1.76, 1.88, 7.36], [-3.53, 3.27, 7.75], [-1.76, 0.7, 7.67], [-1.76, 4.78, 8.0], [-0.0, 3.13, 10.11], [-1.77, 4.62, 10.44], [-3.53, 1.98, 10.51], [-3.53, 0.82, 10.92], [-1.77, 4.31, 12.8], [-3.53, 0.54, 13.28], [-1.77, 3.17, 13.28], [-1.77, 2.04, 13.76], [-0.0, 0.22, 15.63], [-1.77, 1.72, 16.1], [-3.53, 4.36, 16.1], [-3.53, 3.22, 16.58], [-1.77, 1.4, 18.45], [-3.53, 2.91, 18.92], [-1.77, 0.27, 18.92], [-1.77, 4.41, 19.4], [-17.64, 2.59, 21.32], [-1.73, 4.11, 21.7], [-3.49, 1.47, 21.7], [-3.48, 0.32, 22.13], [-1.74, 3.75, 24.1], [-3.61, 0.03, 24.41], [-1.83, 2.63, 24.57], [-1.92, 1.51, 25.08], [-15.89, 1.88, 7.36], [-17.66, 3.27, 7.75], [-15.9, 0.7, 7.67], [-15.9, 4.78, 8.0], [-14.13, 3.13, 10.11], [-15.9, 4.62, 10.44], [-0.0, 1.98, 10.51], [-17.66, 0.82, 10.92], [-15.9, 4.31, 12.8], [0.0, 0.54, 13.28], [-15.9, 3.17, 13.28], [-15.9, 2.04, 13.76], [-14.13, 0.22, 15.63], [-15.9, 1.72, 16.1], [0.0, 4.36, 16.1], [-17.66, 3.22, 16.58], [-15.9, 1.4, 18.45], [0.0, 2.91, 18.92], [-15.9, 0.27, 18.92], [-15.9, 4.41, 19.4], [-14.13, 2.62, 21.31], [-15.9, 4.16, 21.72], [-17.66, 1.48, 21.83], [-0.01, 0.36, 22.35], [-15.87, 3.77, 24.1], [-0.12, 0.05, 24.7], [-15.87, 2.62, 24.5], [-15.89, 1.48, 24.96], [-14.14, 0.25, 40.65], [-16.34, 5.05, 39.38], [-16.35, 2.4, 39.5], [-14.14, 1.24, 38.11], [-14.14, 3.88, 38.08], [-16.35, 0.54, 36.87], [-14.14, 5.02, 35.6], [-14.14, 2.36, 35.58], [-11.93, 1.26, 34.36], [-11.93, 3.92, 34.36], [-14.14, 0.51, 33.1], [-16.35, 5.04, 31.84], [-16.35, 2.38, 31.83], [-14.14, 1.26, 30.61], [-14.14, 3.91, 30.57], [-11.95, 0.55, 29.38], [-14.14, 4.97, 28.06], [-14.14, 2.27, 28.0], [-11.98, 1.2, 26.87], [-11.97, 3.92, 27.07], [-0.89, 0.25, 40.65], [-3.1, 5.05, 39.38], [-3.1, 2.4, 39.5], [-0.89, 1.24, 38.11], [-0.89, 3.88, 38.08], [-3.1, 0.54, 36.87], [-0.89, 5.02, 35.6], [-0.9, 2.36, 35.58], [-16.35, 1.26, 34.36], [-16.35, 3.92, 34.36], [-0.89, 0.51, 33.1], [-3.1, 5.04, 31.84], [-3.1, 2.38, 31.83], [-0.89, 1.27, 30.6], [-0.91, 3.92, 30.57], [-16.34, 0.55, 29.38], [-0.86, 4.99, 28.08], [-0.82, 2.29, 28.02], [-16.3, 1.2, 26.87], [-16.32, 3.92, 27.07], [-5.3, 0.25, 40.65], [-7.51, 5.05, 39.38], [-7.52, 2.4, 39.5], [-5.31, 1.24, 38.11], [-5.31, 3.88, 38.08], [-7.52, 0.54, 36.87], [-5.31, 5.02, 35.6], [-5.31, 2.36, 35.58], [-3.1, 1.26, 34.36], [-3.1, 3.92, 34.36], [-5.31, 0.51, 33.1], [-7.52, 5.04, 31.84], [-7.52, 2.38, 31.83], [-5.31, 1.22, 30.61], [-5.31, 3.86, 30.48], [-3.11, 0.61, 29.34], [-5.31, 4.95, 28.09], [-5.31, 2.19, 27.67], [-2.89, 1.23, 26.82], [-3.08, 3.93, 27.09], [-9.72, 0.25, 40.65], [-11.93, 5.05, 39.38], [-11.94, 2.4, 39.5], [-9.73, 1.24, 38.11], [-9.72, 3.88, 38.08], [-11.93, 0.54, 36.87], [-9.72, 5.02, 35.6], [-9.73, 2.36, 35.58], [-7.52, 1.26, 34.36], [-7.52, 3.92, 34.36], [-9.73, 0.51, 33.1], [-11.93, 5.04, 31.84], [-11.93, 2.38, 31.83], [-9.72, 1.27, 30.6], [-9.72, 3.92, 30.57], [-7.51, 0.61, 29.34], [-9.76, 5.0, 28.07], [-9.81, 2.29, 28.02], [-7.73, 1.23, 26.82], [-7.54, 3.93, 27.09]], "relaxed_positions_A": [[-12.36, 1.88, 7.36], [-14.13, 3.27, 7.75], [-12.36, 0.7, 7.67], [-12.36, 4.78, 8.0], [-10.6, 3.13, 10.11], [-12.37, 4.62, 10.44], [-14.13, 1.98, 10.51], [-14.13, 0.82, 10.92], [-12.36, 4.31, 12.8], [-14.13, 0.54, 13.28], [-12.36, 3.17, 13.28], [-12.36, 2.04, 13.76], [-10.6, 0.22, 15.63], [-12.36, 1.72, 16.1], [-14.13, 4.36, 16.1], [-14.13, 3.22, 16.58], [-12.36, 1.4, 18.45], [-14.13, 2.91, 18.92], [-12.36, 0.27, 18.92], [-12.36, 4.41, 19.4], [-10.64, 2.58, 21.28], [-12.4, 4.16, 21.76], [-14.13, 1.49, 21.76], [-14.13, 0.37, 22.26], [-12.42, 3.76, 24.09], [-14.13, -0.06, 24.95], [-12.38, 2.59, 24.45], [-12.33, 1.44, 24.89], [-8.83, 1.88, 7.36], [-10.6, 3.27, 7.75], [-8.83, 0.7, 7.67], [-8.83, 4.78, 8.0], [-7.07, 3.13, 10.11], [-8.83, 4.62, 10.44], [-10.6, 1.98, 10.51], [-10.6, 0.82, 10.92], [-8.83, 4.31, 12.8], [-10.6, 0.54, 13.28], [-8.83, 3.17, 13.28], [-8.83, 2.04, 13.76], [-7.07, 0.22, 15.63], [-8.83, 1.72, 16.1], [-10.6, 4.36, 16.1], [-10.6, 3.22, 16.58], [-8.83, 1.4, 18.45], [-10.6, 2.91, 18.92], [-8.83, 0.27, 18.92], [-8.83, 4.41, 19.4], [-7.09, 2.58, 21.25], [-8.89, 4.09, 21.71], [-10.61, 1.47, 21.79], [-10.58, 0.35, 22.31], [-8.9, 3.7, 24.04], [-10.49, -0.01, 24.73], [-8.78, 2.58, 24.52], [-8.67, 1.48, 25.05], [-5.3, 1.88, 7.36], [-7.06, 3.27, 7.75], [-5.3, 0.7, 7.67], [-5.3, 4.78, 8.0], [-3.53, 3.13, 10.11], [-5.3, 4.62, 10.44], [-7.07, 1.98, 10.51], [-7.06, 0.82, 10.92], [-5.3, 4.31, 12.8], [-7.07, 0.54, 13.28], [-5.3, 3.17, 13.28], [-5.3, 2.04, 13.76], [-3.53, 0.22, 15.63], [-5.3, 1.72, 16.1], [-7.07, 4.36, 16.1], [-7.07, 3.22, 16.58], [-5.3, 1.4, 18.45], [-7.07, 2.91, 18.92], [-5.3, 0.27, 18.92], [-5.3, 4.41, 19.4], [-3.51, 2.58, 21.25], [-5.3, 4.11, 21.65], [-7.11, 1.44, 21.69], [-7.13, 0.29, 22.13], [-5.3, 3.83, 23.93], [-7.0, -0.03, 24.44], [-5.3, 2.63, 24.25], [-5.3, 1.48, 24.59], [-1.76, 1.88, 7.36], [-3.53, 3.27, 7.75], [-1.76, 0.7, 7.67], [-1.76, 4.78, 8.0], [-0.0, 3.13, 10.11], [-1.77, 4.62, 10.44], [-3.53, 1.98, 10.51], [-3.53, 0.82, 10.92], [-1.77, 4.31, 12.8], [-3.53, 0.54, 13.28], [-1.77, 3.17, 13.28], [-1.77, 2.04, 13.76], [0.0, 0.22, 15.63], [-1.77, 1.72, 16.1], [-3.53, 4.36, 16.1], [-3.53, 3.22, 16.58], [-1.77, 1.4, 18.45], [-3.53, 2.91, 18.92], [-1.77, 0.27, 18.92], [-1.77, 4.41, 19.4], [-17.63, 2.58, 21.28], [-1.71, 4.09, 21.71], [-3.49, 1.44, 21.69], [-3.47, 0.29, 22.13], [-1.7, 3.7, 24.04], [-3.6, -0.03, 24.44], [-1.82, 2.58, 24.52], [-1.93, 1.48, 25.05], [-15.89, 1.88, 7.36], [-17.66, 3.27, 7.75], [-15.9, 0.7, 7.67], [-15.9, 4.78, 8.0], [-14.13, 3.13, 10.11], [-15.9, 4.62, 10.44], [-0.0, 1.98, 10.51], [-17.66, 0.82, 10.92], [-15.9, 4.31, 12.8], [0.0, 0.54, 13.28], [-15.9, 3.17, 13.28], [-15.9, 2.04, 13.76], [-14.13, 0.22, 15.63], [-15.9, 1.72, 16.1], [0.0, 4.36, 16.1], [-17.66, 3.22, 16.58], [-15.9, 1.4, 18.45], [0.0, 2.91, 18.92], [-15.9, 0.27, 18.92], [-15.9, 4.41, 19.4], [-14.13, 2.63, 21.27], [-15.87, 4.16, 21.76], [-17.66, 1.47, 21.79], [-0.02, 0.35, 22.31], [-15.84, 3.76, 24.09], [-0.11, -0.01, 24.72], [-15.88, 2.59, 24.45], [-15.93, 1.45, 24.9], [-14.13, 0.09, 40.59], [-16.34, 4.89, 39.32], [-16.35, 2.24, 39.44], [-14.14, 1.08, 38.05], [-14.14, 3.72, 38.02], [-16.35, 0.38, 36.82], [-14.14, 4.86, 35.55], [-14.14, 2.2, 35.53], [-11.93, 1.09, 34.3], [-11.93, 3.76, 34.31], [-14.14, 0.35, 33.04], [-16.35, 4.88, 31.79], [-16.35, 2.21, 31.78], [-14.14, 1.09, 30.57], [-14.14, 3.75, 30.49], [-11.95, 0.39, 29.32], [-14.14, 4.82, 27.92], [-14.14, 2.14, 27.99], [-11.99, 1.1, 26.82], [-11.94, 3.79, 27.01], [-0.88, 0.09, 40.59], [-3.09, 4.89, 39.32], [-3.1, 2.24, 39.44], [-0.89, 1.08, 38.05], [-0.89, 3.72, 38.02], [-3.1, 0.38, 36.82], [-0.89, 4.86, 35.55], [-0.89, 2.2, 35.53], [-16.35, 1.09, 34.3], [-16.35, 3.76, 34.31], [-0.89, 0.35, 33.04], [-3.1, 4.88, 31.79], [-3.1, 2.21, 31.78], [-0.88, 1.09, 30.55], [-0.89, 3.75, 30.52], [-16.32, 0.39, 29.32], [-0.86, 4.84, 28.02], [-0.8, 2.15, 28.01], [-16.29, 1.1, 26.82], [-16.34, 3.79, 27.01], [-5.3, 0.09, 40.59], [-7.51, 4.89, 39.32], [-7.51, 2.24, 39.44], [-5.31, 1.08, 38.05], [-5.3, 3.72, 38.02], [-7.51, 0.38, 36.82], [-5.3, 4.86, 35.55], [-5.31, 2.2, 35.53], [-3.1, 1.09, 34.3], [-3.1, 3.76, 34.31], [-5.31, 0.35, 33.04], [-7.51, 4.88, 31.79], [-7.51, 2.21, 31.78], [-5.31, 1.06, 30.56], [-5.31, 3.7, 30.43], [-3.11, 0.46, 29.3], [-5.31, 4.82, 28.02], [-5.3, 2.07, 27.67], [-2.88, 1.12, 26.8], [-3.08, 3.79, 27.04], [-9.71, 0.09, 40.59], [-11.92, 4.89, 39.32], [-11.93, 2.24, 39.44], [-9.72, 1.08, 38.05], [-9.72, 3.72, 38.02], [-11.93, 0.38, 36.82], [-9.72, 4.86, 35.55], [-9.72, 2.2, 35.53], [-7.51, 1.09, 34.3], [-7.51, 3.76, 34.31], [-9.72, 0.35, 33.04], [-11.93, 4.88, 31.79], [-11.93, 2.21, 31.78], [-9.73, 1.09, 30.55], [-9.72, 3.75, 30.52], [-7.51, 0.46, 29.3], [-9.75, 4.84, 28.02], [-9.81, 2.15, 28.01], [-7.73, 1.12, 26.8], [-7.53, 3.79, 27.04]], "largest_force_eV_per_A": 0.213}, "run_times": ["structure search with the learned potential PET-MAD and D3 (220 atoms): 610 s on 16 vCPUs (AMD EPYC).", "r²SCAN+rVV10 potentials and edges of a bulk crystal in our DFT code (4 atoms): 4 s on 16 vCPUs (AMD EPYC).", "HSE06 band edges of a bulk crystal in our DFT code (4 atoms): 6 s on 16 vCPUs (AMD EPYC).", "r²SCAN+rVV10 relaxation of a slab in our DFT code, 6 runs (80 to 220 atoms): 160 to 4,135 s each on 16 vCPUs (Intel Xeon).", "r²SCAN+rVV10 single point of a slab in our DFT code, 2 runs (220 atoms): 499 to 548 s each on 60 vCPUs (Intel Xeon).", "r²SCAN+rVV10 single point of a slab in our DFT code, 3 runs (80 to 140 atoms): 111 to 217 s each on 16 vCPUs (Intel Xeon)."]}